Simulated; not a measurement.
{"subject": "Diffusion of Mg along the coincidence interface of Rh(111) with Si-terminated 3C-SiC(111)", "series": ["Solutes and the host's own atoms diffusing along the coincidence interface of Rh(111) with Si-terminated 3C-SiC(111), in which the moving element changes", "Diffusion of Mg along interfaces of Rh (fcc), in which the liner or cap changes"], "method": "Plane-wave PAW r²SCAN, at a cutoff of 450 eV, with no spin–orbit coupling, zero-point energy, tunnelling or entropy. The periodic cell has 156 sites and one defect, 9.3 Å from its images. Its size is fixed, as are the atoms at its second interface, 15.2 Å away through the Rh and 10.2 Å on the other side. The perfect crystal's cell has 108 sites, and meshes that are about as dense. A learned potential proposed the defect's forms and the hops between them, some of several atoms at once, from 4.5 Å into the Rh, where heights are negative, to 1.0 Å beyond the interface. The guest wasn't tried on the sites of the SiC or inside that, where it may lie lower. An optimiser of ours then relaxed on r²SCAN's forces the forms that might be lowest, and the forms and saddles of the lowest routes, aiming at 0.03 eV/Å, on 6 k-points and with a Gaussian smearing of 0.25 eV. Those runs had no spin. Hops in which atoms pass from site to site in a ring round the cell were left out. Each relaxed hop was traced from end to end, in steps that move no atom by more than about 1 Å, so a short one may have no points but its ends and its top. No frequencies were calculated. Each energy is a single point on 33 k-points, with a search for lower electronic states, extrapolated from a smearing of 0.15 eV. There the program solves a few k-points and interpolates to the rest, and the search's trials take a coarser mesh. The other methods are such single points on r²SCAN's deciding structures, on 33 k-points, scaled to their own volume of Rh: PBEsol (390 eV, lengths × 0.9943) and RPBE (390 eV, lengths × 1.0142). Lengths, charges and moments are r²SCAN's. A route is a chain of hops that carries Mg on without end, at least partly along the named direction, and its migration barrier is its highest point over that defect's lowest form. A guest and its vacancy or extra atom travel together, within about half the cell's width, so routes on which they part are left out. Each activation energy counts from the lowest state in its own cell, so where the interface binds the mover it can have a higher one than the crystal and still carry more. An activation energy adds the cost of forming that defect from the lowest state of Mg in the same cell, with the host's atoms taken from or given to the perfect crystal.", "known_errors": "In random cases without a gap, a second search, twice as hard and on another potential, changed the easiest direction's value by 0.03 eV on average (2% of the mean value), and by over 0.1 eV in 4 of 32, and the other direction's by 0.02 eV on average (1% of the mean value), and by over 0.1 eV in 3 of 32. In tests, mostly of metals' grain boundaries, a new search in a cell of about twice the area changed the easiest direction's value by 0.15 eV on average (8% of the mean value), and by over 0.1 eV in 7 of 12, and the other direction's by 0.13 eV on average (6% of the mean value), and by over 0.1 eV in 3 of 11. One ordered boundary or interface at 0 K isn't a real one, which is more disordered and has many routes.", "lab_check": "This sort missed its lab check, of activation energies along wires' interfaces. Differences between liners or caps were off by 0.39 eV, or 128% of their measured size. Real liners and caps are often amorphous, and ours are crystals.", "clean_interface": {"method": "r²SCAN", "surface_cells_of_wire_and_partner": [4, 3], "angle_between_their_shortest_lattice_vectors_deg": 30.0, "wire_strain_percent": 0, "partner_principal_strains_percent": [0.7, 0.7], "wire_thickness_A": 15.2, "partner_thickness_A": 10.2, "wire_atoms_in_a_full_layer": 12, "wire_atoms_added_at_the_interface": 0, "wires_outer_layers": [{"atoms": 12, "spacing_from_the_partners_first_layer_A": 2.18}], "pairs_across_the_interface": {"Rh-C": {"shortest_A": 2.6, "within_2.62_A": {"pairs_per_nm2": 4.0, "mean_A": 2.6}}, "Rh-Si": {"shortest_A": 2.37, "within_3.04_A": {"pairs_per_nm2": 24.0, "mean_A": 2.56}}}, "work_of_separation_J_m2": 4.39, "work_of_parting_one_layer_within_the_wire_J_m2": 3.78, "found_by": "learned potentials' searches over translations and the number of the wire's atoms, with the lowest forms relaxed in r²SCAN. The orientation and termination were chosen, and the interface was kept sharp."}, "in_the_perfect_crystal": [{"defect": "Mg on a site", "searched": {"PET-MAD": {"starts": 5, "forms": 1}, "r²SCAN": {"forms": 1}}, "forms": [{"form": "A", "Mg": {"neighbours_A": {"Rh": [2.7, 2.7, 2.7, 2.7, 2.7, 2.7, 2.7, 2.7, 2.7, 2.7, 2.7, 2.7]}, "next_atom_beyond_those_A": 3.78, "Voronoi_volume_A3": 14.0, "from_the_nearest_Rh_site_A": 0.0, "Bader_charge_e": 1.62}, "over_the_lowest_form_eV": {"r²SCAN": 0.0}}], "lowest_form_over_the_lowest_state_of_Mg_here_eV": {"r²SCAN": 0.0, "PBEsol": 0.0, "RPBE": 0.0}}, {"defect": "Mg in place of Rh, with one Rh vacancy", "searched": {"PET-MAD": {"starts": 20, "forms": 7, "paths": 19}, "r²SCAN": {"forms": 6, "paths": 2, "further_tops_looked_at": 5}}, "forms": [{"form": "A", "Mg": {"neighbours_A": {"Rh": [2.69, 2.69, 2.69, 2.69, 2.71, 2.71, 2.72, 2.72, 2.72, 2.72, 2.73, 2.76]}, "next_atom_beyond_those_A": 3.75, "Voronoi_volume_A3": 14.1, "from_the_nearest_Rh_site_A": 0.04, "Bader_charge_e": 1.62}, "emptiest_Rh_site_before_it_was_emptied": {"neighbours_A": {"Rh": [2.69, 2.69, 2.69, 2.69, 2.69, 2.69, 2.69, 2.69, 2.69, 2.69, 2.69, 2.69]}, "next_atom_beyond_those_A": 3.8, "Voronoi_volume_A3": 13.7}, "nearest_atom_to_that_site_now_A": 2.61, "Mg_to_that_A": 5.33, "over_the_lowest_form_eV": {"r²SCAN": 0.0}}, {"form": "B", "Mg": {"neighbours_A": {"Rh": [2.66, 2.66, 2.66, 2.66, 2.69, 2.69, 2.76, 2.76, 2.76, 2.76, 2.82]}, "next_atom_beyond_those_A": 3.65, "Voronoi_volume_A3": 15.4, "from_the_nearest_Rh_site_A": 0.14, "Bader_charge_e": 1.61}, "emptiest_Rh_site_before_it_was_emptied": {"neighbours_A": {"Rh": [2.69, 2.69, 2.69, 2.69, 2.69, 2.69, 2.69, 2.69, 2.69, 2.69, 2.69, 2.69]}, "next_atom_beyond_those_A": 3.8, "Voronoi_volume_A3": 13.7}, "nearest_atom_to_that_site_now_A": 2.55, "Mg_to_that_A": 2.55, "over_the_lowest_form_eV": {"r²SCAN": 0.04}}, {"form": "C", "Mg": {"neighbours_A": {"Rh": [2.7, 2.7, 2.7, 2.7, 2.7, 2.7, 2.7, 2.7, 2.7, 2.7, 2.71, 2.71]}, "next_atom_beyond_those_A": 3.78, "Voronoi_volume_A3": 14.0, "from_the_nearest_Rh_site_A": 0.0, "Bader_charge_e": 1.62}, "emptiest_Rh_site_before_it_was_emptied": {"neighbours_A": {"Rh": [2.69, 2.69, 2.69, 2.69, 2.69, 2.69, 2.69, 2.69, 2.69, 2.69, 2.69, 2.69]}, "next_atom_beyond_those_A": 3.8, "Voronoi_volume_A3": 13.7}, "nearest_atom_to_that_site_now_A": 2.64, "Mg_to_that_A": 6.58, "over_the_lowest_form_eV": {"r²SCAN": 0.08}}, {"form": "D", "Mg": {"neighbours_A": {"Rh": [2.69, 2.69, 2.7, 2.7, 2.7, 2.71, 2.71, 2.71, 2.71, 2.71, 2.72, 2.72]}, "next_atom_beyond_those_A": 3.78, "Voronoi_volume_A3": 14.0, "from_the_nearest_Rh_site_A": 0.01, "Bader_charge_e": 1.61}, "emptiest_Rh_site_before_it_was_emptied": {"neighbours_A": {"Rh": [2.69, 2.69, 2.69, 2.69, 2.69, 2.69, 2.69, 2.69, 2.69, 2.69, 2.69, 2.69]}, "next_atom_beyond_those_A": 3.8, "Voronoi_volume_A3": 13.7}, "nearest_atom_to_that_site_now_A": 2.63, "Mg_to_that_A": 4.65, "over_the_lowest_form_eV": {"r²SCAN": 0.08}}], "lowest_form_over_the_lowest_state_of_Mg_here_eV": {"r²SCAN": 1.74, "PBEsol": 1.97, "RPBE": 1.64}, "main_hops": [{"hop": 1, "between_forms": ["B", "B"], "atoms_that_move_A": [["Mg", 2.4]], "Mg_at_the_top": {"neighbours_A": {"Rh": [2.46, 2.46, 2.46, 2.47]}, "next_atom_beyond_those_A": 2.95, "Voronoi_volume_A3": 17.4, "Bader_charge_e": 1.6}, "top_over_its_two_ends_eV": {"r²SCAN": [0.67, 0.67]}, "top_over_the_lowest_form_eV": {"r²SCAN": 0.71}}, {"hop": 2, "between_forms": ["B", "D"], "atoms_that_move_A": [["Rh", 2.59]], "Rh_at_the_top": {"neighbours_A": {"Rh": [2.46, 2.46, 2.47, 2.47, 2.87, 2.91, 2.93, 2.93]}, "next_atom_beyond_those_A": 3.41, "Voronoi_volume_A3": 17.2, "Bader_charge_e": 0.05}, "top_over_its_two_ends_eV": {"r²SCAN": [1.81, 1.77]}, "top_over_the_lowest_form_eV": {"r²SCAN": 1.85}}], "lowest_route_in_any_direction": {"hops_in_a_repeat": 7, "repeat_A": 2.69, "highest_hop": 2, "migration_barrier_eV": {"r²SCAN": 1.85, "PBEsol": 1.95, "RPBE": 1.68}}}, {"defect": "Mg as an interstitial, or on a site beside an interstitial Rh atom", "not_calculated": "The learned potential put this defect's forms, and any routes that it found, over 1 eV above another's."}], "at_the_interface": [{"defect": "Mg on a site", "searched": {"PET-MAD": {"starts": 20, "forms": 4}, "r²SCAN": {"forms": 3}}, "forms": [{"form": "A", "Mg": {"height_A": -1.0, "neighbours_A": {"C": [2.64], "Rh": [2.65, 2.65, 2.65, 2.74, 2.74, 2.74, 2.78, 2.78, 2.79], "Si": [2.82, 2.82, 2.82]}, "next_atom_beyond_those_A": 3.87, "Voronoi_volume_A3": 14.3, "from_the_nearest_Rh_site_A": 0.04, "Bader_charge_e": 1.62}, "over_the_lowest_form_eV": {"r²SCAN": 0.0}}], "lowest_form_over_the_lowest_state_of_Mg_here_eV": {"r²SCAN": 0.0, "PBEsol": 0.0, "RPBE": 0.0}}, {"defect": "Mg in place of Rh, with one Rh vacancy", "searched": {"PET-MAD": {"starts": 96, "forms": 64, "paths": 194}, "r²SCAN": {"forms": 21, "paths": 14, "further_tops_looked_at": 18}}, "forms": [{"form": "A", "Mg": {"height_A": -1.01, "neighbours_A": {"C": [2.65], "Rh": [2.65, 2.65, 2.65, 2.78, 2.78, 2.78, 2.81, 2.81, 2.81], "Si": [2.83, 2.83, 2.83]}, "next_atom_beyond_those_A": 3.85, "Voronoi_volume_A3": 14.7, "from_the_nearest_Rh_site_A": 0.05, "Bader_charge_e": 1.63}, "emptiest_Rh_site_before_it_was_emptied": {"height_A": -0.96, "neighbours_A": {"C": [2.6], "Rh": [2.67, 2.67, 2.67, 2.71, 2.71, 2.71, 2.79, 2.79, 2.79], "Si": [2.76, 2.76, 2.76]}, "next_atom_beyond_those_A": 3.9, "Voronoi_volume_A3": 14.1}, "nearest_atom_to_that_site_now_A": 2.57, "Mg_to_that_A": 5.37, "over_the_lowest_form_eV": {"r²SCAN": 0.0}}, {"form": "B", "Mg": {"height_A": -1.01, "neighbours_A": {"C": [2.64], "Rh": [2.68, 2.68, 2.68, 2.75, 2.75, 2.75, 2.77, 2.77, 2.77], "Si": [2.83, 2.83, 2.83]}, "next_atom_beyond_those_A": 3.86, "Voronoi_volume_A3": 14.5, "from_the_nearest_Rh_site_A": 0.05, "Bader_charge_e": 1.63}, "emptiest_Rh_site_before_it_was_emptied": {"height_A": -0.96, "neighbours_A": {"C": [2.6], "Rh": [2.67, 2.67, 2.67, 2.71, 2.71, 2.71, 2.79, 2.79, 2.79], "Si": [2.76, 2.76, 2.76]}, "next_atom_beyond_those_A": 3.9, "Voronoi_volume_A3": 14.1}, "nearest_atom_to_that_site_now_A": 2.61, "Mg_to_that_A": 5.37, "over_the_lowest_form_eV": {"r²SCAN": 0.05}}, {"form": "C", "Mg": {"height_A": -3.3, "neighbours_A": {"Rh": [2.68, 2.68, 2.68, 2.69, 2.69, 2.69, 2.7, 2.7, 2.7, 2.77, 2.77, 2.77]}, "next_atom_beyond_those_A": 3.77, "Voronoi_volume_A3": 14.1, "from_the_nearest_Rh_site_A": 0.03, "Bader_charge_e": 1.62}, "emptiest_Rh_site_before_it_was_emptied": {"height_A": -3.33, "neighbours_A": {"Rh": [2.66, 2.66, 2.66, 2.68, 2.68, 2.68, 2.69, 2.69, 2.69, 2.7, 2.7, 2.7]}, "next_atom_beyond_those_A": 3.77, "Voronoi_volume_A3": 13.6}, "nearest_atom_to_that_site_now_A": 2.6, "Mg_to_that_A": 5.37, "over_the_lowest_form_eV": {"r²SCAN": 0.13}}, {"form": "D", "Mg": {"height_A": -3.25, "neighbours_A": {"Rh": [2.64, 2.66, 2.69, 2.69, 2.7, 2.71, 2.71, 2.75, 2.77, 2.77, 2.79]}, "next_atom_beyond_those_A": 3.59, "Voronoi_volume_A3": 15.3, "from_the_nearest_Rh_site_A": 0.08, "Bader_charge_e": 1.61}, "emptiest_Rh_site_before_it_was_emptied": {"height_A": -3.33, "neighbours_A": {"Rh": [2.66, 2.66, 2.66, 2.68, 2.68, 2.68, 2.69, 2.69, 2.69, 2.7, 2.7, 2.7]}, "next_atom_beyond_those_A": 3.77, "Voronoi_volume_A3": 13.6}, "nearest_atom_to_that_site_now_A": 2.59, "Mg_to_that_A": 2.63, "over_the_lowest_form_eV": {"r²SCAN": 0.23}}, {"form": "E", "Mg": {"height_A": -3.3, "neighbours_A": {"Rh": [2.64, 2.66, 2.66, 2.67, 2.68, 2.68, 2.71, 2.74, 2.76, 2.77, 2.78]}, "next_atom_beyond_those_A": 3.67, "Voronoi_volume_A3": 15.1, "from_the_nearest_Rh_site_A": 0.1, "Bader_charge_e": 1.61}, "emptiest_Rh_site_before_it_was_emptied": {"height_A": -3.29, "neighbours_A": {"Rh": [2.65, 2.66, 2.66, 2.68, 2.68, 2.69, 2.69, 2.69, 2.7, 2.71, 2.71, 2.79]}, "next_atom_beyond_those_A": 3.77, "Voronoi_volume_A3": 13.8}, "nearest_atom_to_that_site_now_A": 2.56, "Mg_to_that_A": 2.6, "over_the_lowest_form_eV": {"r²SCAN": 0.41}}, {"form": "F", "Mg": {"height_A": -3.29, "neighbours_A": {"Rh": [2.67, 2.68, 2.69, 2.69, 2.69, 2.69, 2.69, 2.69, 2.7, 2.71, 2.72, 2.74]}, "next_atom_beyond_those_A": 3.76, "Voronoi_volume_A3": 13.9, "from_the_nearest_Rh_site_A": 0.06, "Bader_charge_e": 1.61}, "emptiest_Rh_site_before_it_was_emptied": {"height_A": -1.13, "neighbours_A": {"Si": [2.37], "Rh": [2.65, 2.67, 2.68, 2.68, 2.68, 2.69, 2.69, 2.69, 2.71]}, "next_atom_beyond_those_A": 3.26, "Voronoi_volume_A3": 14.1}, "nearest_atom_to_that_site_now_A": 2.38, "Mg_to_that_A": 4.61, "over_the_lowest_form_eV": {"r²SCAN": 0.54}}], "lowest_form_over_the_lowest_state_of_Mg_here_eV": {"r²SCAN": 1.37, "PBEsol": 1.63, "RPBE": 1.28}, "main_hops": [{"hop": 1, "between_forms": ["D", "E"], "atoms_that_move_A": [["Mg", 2.53]], "Mg_at_the_top": {"height_A": -3.28, "neighbours_A": {"Rh": [2.45, 2.45, 2.47, 2.47]}, "next_atom_beyond_those_A": 2.86, "Voronoi_volume_A3": 17.3, "Bader_charge_e": 1.6}, "top_over_its_two_ends_eV": {"r²SCAN": [0.92, 0.74]}, "top_over_the_lowest_form_eV": {"r²SCAN": 1.15}}, {"hop": 2, "between_forms": ["one that isn't listed", "one that isn't listed"], "atoms_that_move_A": [["Rh", 2.55]], "Rh_at_the_top": {"height_A": -2.14, "neighbours_A": {"Rh": [2.46, 2.47, 2.5, 2.54, 2.79, 2.83, 2.99, 3.04]}, "next_atom_beyond_those_A": 3.29, "Voronoi_volume_A3": 17.3, "Bader_charge_e": -0.0}, "top_over_the_lowest_form_eV": {"r²SCAN": 1.82}}, {"hop": 3, "between_forms": ["one that isn't listed", "one that isn't listed"], "atoms_that_move_A": [["Rh", 2.54]], "Rh_at_the_top": {"height_A": -2.09, "neighbours_A": {"Rh": [2.48, 2.49, 2.5, 2.56, 2.84, 2.88, 2.91, 3.0]}, "next_atom_beyond_those_A": 3.43, "Voronoi_volume_A3": 17.5, "Bader_charge_e": 0.01}, "top_over_the_lowest_form_eV": {"r²SCAN": 1.86}}, {"hop": 4, "between_forms": ["one that isn't listed", "D"], "atoms_that_move_A": [["Rh", 2.54]], "Rh_at_the_top": {"height_A": -2.16, "neighbours_A": {"Rh": [2.46, 2.46, 2.48, 2.5]}, "next_atom_beyond_those_A": 2.81, "Voronoi_volume_A3": 17.2, "Bader_charge_e": 0.01}, "top_over_the_lowest_form_eV": {"r²SCAN": 1.87}}, {"hop": 5, "between_forms": ["E", "F"], "atoms_that_move_A": [["Rh", 2.45]], "Rh_at_the_top": {"height_A": -2.14, "neighbours_A": {"Rh": [2.46, 2.47, 2.52, 2.53, 2.78, 2.8, 3.01, 3.08]}, "next_atom_beyond_those_A": 3.28, "Voronoi_volume_A3": 17.4, "Bader_charge_e": -0.02}, "top_over_its_two_ends_eV": {"r²SCAN": [1.48, 1.35]}, "top_over_the_lowest_form_eV": {"r²SCAN": 1.88}}], "lowest_route_along_[-101]": {"hops_in_a_repeat": 20, "repeat_A": {"[-101]": 2.69, "[1-21]": 4.65}, "highest_hop": 5, "migration_barrier_eV": {"r²SCAN": 1.88, "PBEsol": 1.92, "RPBE": 1.69}}, "lowest_route_along_[1-21]": {"hops_in_a_repeat": 20, "repeat_A": {"[-101]": 2.69, "[1-21]": 4.65}, "highest_hop": 5, "migration_barrier_eV": {"r²SCAN": 1.88, "PBEsol": 1.92, "RPBE": 1.69}}}, {"defect": "Mg as an interstitial, or on a site beside an interstitial Rh atom", "not_calculated": "The learned potential put this defect's forms, and any routes that it found, over 1 eV above another's."}], "result": {"in the perfect crystal": {"carried_in_r²SCAN_by": "Mg in place of Rh, with one Rh vacancy", "activation_energy_eV": {"r²SCAN": 3.59, "PBEsol": 3.92, "RPBE": 3.31}}, "along [-101]": {"carried_in_r²SCAN_by": "Mg in place of Rh, with one Rh vacancy", "activation_energy_eV": {"r²SCAN": 3.25, "PBEsol": 3.54, "RPBE": 2.97}}, "along [1-21]": {"carried_in_r²SCAN_by": "Mg in place of Rh, with one Rh vacancy", "activation_energy_eV": {"r²SCAN": 3.25, "PBEsol": 3.54, "RPBE": 2.97}}, "segregation_energy_eV_negative_if_bound": {"r²SCAN": -0.33, "PBEsol": -0.3, "RPBE": -0.28}, "easiest_top_over_the_lowest_state_in_the_perfect_crystal_eV": {"r²SCAN": 2.93, "PBEsol": 3.24, "RPBE": 2.69}, "easiest_direction_less_the_perfect_crystal_eV": {"r²SCAN": -0.34, "PBEsol": -0.38, "RPBE": -0.35}, "agreement": "The methods agree on the sign. In r²SCAN, PBEsol and RPBE the activation energy is lower along the interface. They span 0.04 eV, or 11% of the largest.", "with_the_segregation_energy_counted": {"about": "That difference plus the segregation energy is the change in the activation energy of the flux of Mg, while it's dilute and in equilibrium with the perfect crystal. A strongly bound one soon fills its sites, and then gains less.", "easiest_direction_less_the_perfect_crystal_eV": {"r²SCAN": -0.67, "PBEsol": -0.68, "RPBE": -0.62}, "agreement": "The methods agree on the sign. In r²SCAN, PBEsol and RPBE that flux has a lower activation energy along the interface. They span 0.06 eV, or 9% of the largest."}, "log10_rates": {"about": "The common logarithm of (kT/h) exp(−E/kT), per second, with that activation energy as E. The prefactor is assumed, and entropies and correlation are left out, so it may be off by a few powers of ten.", "at_100_C": {"easiest direction": {"r²SCAN": -31.0, "PBEsol": -34.9, "RPBE": -27.2, "spread": 7.7}, "perfect crystal": {"r²SCAN": -35.6, "PBEsol": -40.1, "RPBE": -31.8, "spread": 8.3}}, "at_400_C": {"easiest direction": {"r²SCAN": -11.2, "PBEsol": -13.4, "RPBE": -9.1, "spread": 4.3}, "perfect crystal": {"r²SCAN": -13.7, "PBEsol": -16.2, "RPBE": -11.6, "spread": 4.6}}}}, "structures": {"of": "Mg in place of Rh, with one Rh vacancy, at the interface, relaxed in r²SCAN", "cell_A": [[8.0618, 4.6545, 0.0], [-8.0618, 4.6545, 0.0], [0.0, 0.0, 25.4217]], "interface_at_z_A": 12.71, "symbols": "Si Si Si C C C Si Si Si C C C Si Si Si C C C Rh Rh Rh Rh Rh Rh Rh Rh Rh Rh Rh Rh Si Si Si C C C Si Si Si C C C Si Si Si C C C Si Si Si C C C Si Si Si C C C Si Si Si C C C Si Si Si C C C Si Si Si C C C Si Si Si C C C Rh Rh Rh Rh Rh Rh Rh Rh Rh Rh Rh Rh Rh Rh Rh Rh Rh Rh Rh Rh Rh Rh Rh Rh Rh Rh Rh Rh Rh Rh Rh Rh Rh Rh Rh Rh Rh Rh Rh Rh Rh Rh Rh Rh Rh Rh Rh Rh Rh Rh Rh Rh Rh Rh Rh Rh Rh Rh Rh Rh Rh Rh Rh Rh Rh Rh Rh Rh Rh Rh Mg", "lowest_form_A": [[2.69, 1.55, 21.38], [2.68, 4.65, 21.38], [-0.0, 3.11, 21.38], [3.58, 3.1, 22.02], [0.89, 1.55, 22.0], [0.89, 4.65, 21.87], [-0.0, 6.2, 21.38], [-0.01, 9.3, 21.38], [-2.69, 7.76, 21.38], [0.89, 7.76, 22.02], [-1.8, 6.2, 22.0], [-1.8, 9.31, 21.87], [5.37, 6.2, 21.38], [5.37, 9.3, 21.38], [2.68, 7.76, 21.38], [6.27, 7.76, 22.02], [3.58, 6.2, 22.0], [3.58, 9.31, 21.87], [0.89, 4.65, 23.93], [2.23, 2.31, 23.86], [-0.44, 2.33, 23.86], [0.88, 0.01, 23.86], [-1.8, 9.31, 23.93], [-0.46, 6.97, 23.86], [-3.12, 6.98, 23.86], [-1.8, 4.66, 23.86], [3.58, 9.31, 23.93], [4.92, 6.97, 23.86], [2.25, 6.98, 23.86], [3.57, 4.66, 23.86], [2.66, 1.58, 13.79], [-2.66, 4.66, 13.79], [-0.04, 3.04, 13.83], [3.58, 3.09, 14.51], [0.9, 1.55, 14.51], [0.89, 4.66, 14.34], [0.89, 4.65, 16.3], [3.58, 3.1, 16.37], [0.9, 1.55, 16.37], [4.47, 1.54, 16.98], [-0.89, 4.65, 16.97], [1.78, 3.11, 16.97], [1.78, 3.11, 18.86], [4.47, 1.54, 18.86], [-0.89, 4.65, 18.86], [-2.68, 4.65, 19.48], [-0.01, 3.09, 19.48], [2.68, 1.56, 19.48], [-0.04, 6.27, 13.83], [-5.3, 9.31, 13.83], [-2.72, 7.7, 13.81], [0.9, 7.76, 14.51], [-1.8, 6.2, 14.51], [-1.8, 9.31, 14.34], [-1.8, 9.31, 16.32], [0.9, 7.76, 16.37], [-1.8, 6.2, 16.37], [1.78, 6.19, 16.97], [-3.57, 9.31, 16.97], [-0.9, 7.77, 16.97], [-0.9, 7.76, 18.86], [1.78, 6.2, 18.86], [-3.58, 9.31, 18.86], [-5.36, 9.31, 19.48], [-2.7, 7.74, 19.48], [-0.01, 6.22, 19.48], [5.34, 6.26, 13.81], [0.06, 9.31, 13.81], [2.67, 7.73, 13.79], [6.26, 7.76, 14.51], [3.58, 6.21, 14.51], [3.58, 9.31, 14.37], [3.58, 9.31, 16.31], [6.26, 7.76, 16.37], [3.58, 6.21, 16.37], [7.16, 6.2, 16.97], [1.8, 9.31, 16.98], [4.47, 7.77, 16.98], [4.47, 7.76, 18.86], [7.16, 6.2, 18.86], [1.8, 9.31, 18.86], [0.01, 9.31, 19.48], [2.68, 7.74, 19.48], [5.36, 6.22, 19.48], [2.25, 3.88, 0.66], [3.57, 1.56, 0.66], [0.89, 1.55, 0.6], [-0.46, 3.87, 0.66], [3.58, 3.1, 2.85], [4.92, 0.78, 2.82], [2.23, 0.78, 2.82], [0.89, 3.1, 2.82], [-0.45, 2.32, 5.03], [-1.79, 4.66, 5.02], [0.89, 4.66, 5.03], [2.23, 2.33, 5.02], [0.89, 1.54, 7.22], [-0.46, 3.89, 7.22], [2.23, 3.87, 7.22], [3.58, 1.56, 7.21], [2.26, 0.77, 9.41], [0.88, 3.1, 9.39], [3.57, 3.1, 9.41], [4.9, 0.76, 9.41], [2.3, 2.23, 11.56], [-0.44, 2.37, 11.59], [-1.92, 4.65, 11.56], [-0.44, 8.53, 0.66], [0.89, 6.22, 0.66], [-1.8, 6.21, 0.6], [-3.15, 8.52, 0.66], [0.89, 7.76, 2.85], [2.24, 5.43, 2.82], [-0.45, 5.43, 2.82], [-1.8, 7.76, 2.82], [-3.14, 6.98, 5.03], [-4.48, 9.32, 5.03], [-1.8, 9.31, 5.03], [-0.46, 6.98, 5.03], [-1.8, 6.22, 7.22], [-3.14, 8.55, 7.22], [-0.46, 8.53, 7.22], [0.9, 6.21, 7.22], [-0.45, 5.45, 9.4], [-1.81, 7.77, 9.43], [0.9, 7.76, 9.41], [2.24, 5.42, 9.4], [-1.8, 9.31, 11.82], [-0.43, 6.96, 11.59], [-3.14, 6.98, 11.58], [-4.52, 9.3, 11.59], [4.94, 8.53, 0.66], [6.26, 6.22, 0.66], [3.58, 6.21, 0.6], [2.22, 8.52, 0.66], [6.27, 7.76, 2.85], [7.61, 5.43, 2.82], [4.92, 5.43, 2.82], [3.58, 7.76, 2.82], [2.23, 6.98, 5.02], [0.89, 9.31, 5.03], [3.58, 9.31, 5.03], [4.92, 6.98, 5.03], [3.59, 6.21, 7.22], [2.23, 8.54, 7.21], [4.92, 8.53, 7.21], [6.28, 6.21, 7.22], [4.93, 5.44, 9.43], [3.58, 7.79, 9.41], [6.26, 7.77, 9.41], [7.6, 5.42, 9.43], [4.92, 6.99, 11.58], [2.29, 7.09, 11.56], [0.89, 9.32, 11.58], [0.89, 4.66, 11.7]], "top_of_the_easiest_route_A": [[2.69, 1.55, 21.38], [2.68, 4.65, 21.38], [-0.0, 3.11, 21.38], [3.58, 3.1, 22.02], [0.89, 1.55, 22.0], [0.89, 4.65, 21.87], [0.0, 6.2, 21.38], [-0.01, 9.3, 21.38], [-2.69, 7.76, 21.38], [0.89, 7.76, 22.02], [-1.8, 6.2, 22.0], [-1.8, 9.31, 21.87], [5.37, 6.2, 21.38], [5.37, 9.3, 21.38], [2.68, 7.76, 21.38], [6.27, 7.76, 22.02], [3.58, 6.2, 22.0], [3.58, 9.31, 21.87], [0.89, 4.65, 23.93], [2.23, 2.31, 23.86], [-0.44, 2.33, 23.86], [0.88, 0.01, 23.86], [-1.8, 9.31, 23.93], [-0.46, 6.97, 23.86], [-3.12, 6.98, 23.86], [-1.8, 4.66, 23.86], [3.58, 9.31, 23.93], [4.92, 6.97, 23.86], [2.25, 6.98, 23.86], [3.57, 4.66, 23.86], [2.71, 1.61, 13.84], [-2.62, 4.69, 13.76], [0.04, 3.16, 13.82], [3.62, 3.12, 14.52], [0.91, 1.6, 14.45], [0.94, 4.73, 14.43], [0.92, 4.69, 16.34], [3.6, 3.12, 16.38], [0.91, 1.58, 16.34], [4.49, 1.56, 16.97], [-0.87, 4.67, 16.96], [1.8, 3.13, 16.96], [1.79, 3.12, 18.86], [4.48, 1.55, 18.86], [-0.88, 4.66, 18.86], [-2.66, 4.66, 19.48], [-0.0, 3.1, 19.47], [2.69, 1.58, 19.48], [-0.0, 6.31, 13.83], [-5.28, 9.34, 13.85], [-2.69, 7.74, 13.8], [0.92, 7.81, 14.51], [-1.77, 6.23, 14.49], [-1.77, 9.34, 14.35], [-1.78, 9.33, 16.31], [0.91, 7.79, 16.37], [-1.78, 6.23, 16.36], [1.81, 6.23, 16.98], [-3.55, 9.33, 16.97], [-0.89, 7.79, 16.96], [-0.89, 7.78, 18.86], [1.8, 6.22, 18.87], [-3.56, 9.32, 18.86], [-5.35, 9.32, 19.47], [-2.69, 7.76, 19.48], [0.0, 6.23, 19.47], [5.37, 6.27, 13.78], [0.07, 9.33, 13.78], [2.68, 7.74, 13.8], [6.32, 7.78, 14.44], [3.62, 6.24, 14.5], [3.61, 9.33, 14.37], [3.6, 9.33, 16.32], [6.3, 7.78, 16.34], [3.61, 6.23, 16.37], [7.18, 6.22, 16.95], [1.82, 9.34, 16.96], [4.5, 7.79, 16.96], [4.49, 7.78, 18.86], [7.17, 6.21, 18.85], [1.81, 9.33, 18.86], [0.02, 9.32, 19.47], [2.69, 7.76, 19.47], [5.38, 6.23, 19.47], [2.24, 3.86, 0.66], [3.56, 1.55, 0.66], [0.88, 1.54, 0.6], [-0.47, 3.86, 0.66], [3.56, 3.08, 2.86], [4.91, 0.75, 2.83], [2.21, 0.75, 2.82], [0.87, 3.08, 2.82], [-0.48, 2.29, 5.03], [-1.83, 4.62, 5.03], [0.85, 4.62, 5.02], [2.2, 2.3, 5.03], [0.86, 1.54, 7.26], [-0.48, 3.82, 7.23], [2.17, 3.84, 7.2], [3.53, 1.5, 7.22], [2.16, 0.74, 9.44], [4.87, 0.69, 9.42], [0.91, 4.64, 12.13], [2.31, 2.3, 11.68], [0.16, 2.79, 10.57], [-1.77, 4.52, 11.56], [-0.45, 8.52, 0.66], [0.88, 6.21, 0.66], [-1.81, 6.19, 0.6], [-3.16, 8.51, 0.66], [0.87, 7.74, 2.87], [2.21, 5.41, 2.82], [-0.47, 5.4, 2.83], [-1.82, 7.73, 2.82], [-3.17, 6.94, 5.04], [-4.51, 9.27, 5.04], [-1.82, 9.27, 5.02], [-0.49, 6.94, 5.04], [-1.85, 6.15, 7.27], [-3.18, 8.49, 7.22], [-0.5, 8.48, 7.22], [0.85, 6.13, 7.25], [-0.44, 5.28, 9.44], [-1.84, 7.69, 9.42], [0.84, 7.69, 9.39], [2.15, 5.35, 9.46], [-1.83, 9.26, 11.7], [-0.44, 6.94, 11.58], [-3.13, 6.94, 11.61], [-4.5, 9.26, 11.61], [4.92, 8.52, 0.66], [6.25, 6.2, 0.66], [3.57, 6.19, 0.6], [2.21, 8.51, 0.66], [6.24, 7.73, 2.85], [7.58, 5.4, 2.83], [4.89, 5.4, 2.84], [3.56, 7.74, 2.83], [2.2, 6.94, 5.04], [0.86, 9.28, 5.04], [3.54, 9.27, 5.02], [4.89, 6.95, 5.03], [3.53, 6.15, 7.26], [2.18, 8.5, 7.23], [4.86, 8.5, 7.2], [6.24, 6.15, 7.2], [4.88, 5.37, 9.42], [3.48, 7.73, 9.42], [6.12, 7.68, 9.31], [7.53, 5.34, 9.37], [3.6, 9.29, 11.74], [4.9, 6.91, 11.56], [2.22, 6.99, 11.61], [0.81, 9.33, 11.55], [3.44, 3.04, 9.41]]}, "run_times": ["search for forms and paths on the learned potential PET-MAD, 17 runs (107 to 156 atoms): 3 to 2,742 s each on 8 vCPUs (AMD EPYC, Intel Xeon).", "search for forms and paths on the learned potential PET-MAD, 2 runs (155 to 157 atoms): 1,730 to 9,100 s each on 16 vCPUs (AMD EPYC).", "force constants on the learned potential PET-MAD, from which DFT's optimiser starts, 14 runs (155 to 156 atoms): 42 to 262 s each on 8 vCPUs (AMD EPYC, Intel Xeon).", "r²SCAN relaxations of forms, paths and saddles in the DFT code, 17 runs (155 to 156 atoms): 11 to 150 s each on one H100.", "r²SCAN single point, with a search for lower electronic states, in the DFT code, 19 runs (107 to 156 atoms): 33 to 58 s each on one H100.", "PBEsol stresses of the perfect crystal, for its lattice, in the DFT code (1 atoms): 6 s on 16 vCPUs (AMD EPYC).", "PBEsol single point, with a search for lower electronic states, in the DFT code, 6 runs (108 to 156 atoms): 22 to 26 s each on one H100.", "RPBE stresses of the perfect crystal, for its lattice, in the DFT code (1 atoms): 5 s on 16 vCPUs (AMD EPYC).", "RPBE single point, with a search for lower electronic states, in the DFT code, 6 runs (108 to 156 atoms): 25 to 39 s each on one H100.", "r²SCAN single point, with a search for lower electronic states, in the DFT code, 2 runs (108 to 156 atoms): 39 to 46 s each on one H200.", "PBEsol single point, with a search for lower electronic states, in the DFT code, 2 runs (108 to 156 atoms): 25 to 31 s each on one H200.", "RPBE single point, with a search for lower electronic states, in the DFT code, 2 runs (108 to 156 atoms): 25 to 37 s each on one H200.", "r²SCAN relaxations of forms, paths and saddles in the DFT code, 8 runs (107 to 108 atoms): 243 to 603 s each on 8 vCPUs (AMD EPYC, AMD EPYC 9755, Intel Xeon, Intel Xeon 6975P-C).", "PBEsol single point, with a search for lower electronic states, in the DFT code, 3 runs (107 atoms): 378 to 415 s each on 8 vCPUs (AMD EPYC 9755).", "RPBE single point, with a search for lower electronic states, in the DFT code, 3 runs (107 atoms): 477 to 537 s each on 8 vCPUs (AMD EPYC 9755)."]}